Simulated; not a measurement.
{"formula": "Ba5Cu2In", "space_group": "I4/mcm", "property": "plasma frequency and Fermi velocity", "method": {"name": "r²SCAN", "program": "The DFT code and BoltzTraP2 26.3.1", "known_error": "In our tests on 28 metals, its plasma frequencies missed the measured ones by 13% in the median and were mostly too high, most of all in the magnets Fe and FeSn, at 1.7 and 2.6 times the measured."}, "notes": ["BoltzTraP2 interpolated the bands from 288 irreducible k-points. The sums over the Fermi surface are at 300 K, without spin–orbit coupling. The plasma frequency is Drude's, unscreened. All electrons are taken to have one mean free path λ, which isn't calculated. Correlations that make electrons heavier are left out."], "structure": {"cell": {"a": 8.853, "c": 16.381}, "sites": [["Ba", "4c", 0, 0, 0], ["Ba", "16l", 0.1762, 0.6762, 0.1392], ["Cu", "8h", 0.402, 0.902, 0], ["In", "4a", 0, 0, 0.25]], "relaxed_in": "r²SCAN", "starting_structure": "a guess, made by putting other elements into a known structure and scaling its cell"}, "values": {"plasma_frequency_eV": 1.69, "rms_fermi_velocity_1e5_m_per_s": 2.22, "resistivity_times_mean_free_path_1e-16_ohm_m2": 41.5, "lowest_plasma_frequency_eV": 1.52, "highest_plasma_frequency_eV": 1.77, "resistivity_times_mean_free_path_along_best_axis_1e-16_ohm_m2": 37.9, "resistivity_times_mean_free_path_along_worst_axis_1e-16_ohm_m2": 51.2}, "ground_state": {"method": "r²SCAN", "program": "dft", "energy_above_hull_meV_per_atom": 58, "magnetic_order": "none"}, "notes_on_the_results": {"notes": ["The plasma frequency is 1.77 eV in the ab plane and 1.52 along c, with a root mean square of 1.69. On their own k-mesh, these sums have 0.89 states per eV and atom at the Fermi level.", "The resistivity times λ is 37.9 × 10⁻¹⁶ Ω m² in the ab plane and 51.2 along c, with a harmonic mean of 41.5."]}, "run_times": {"this_property": ["r²SCAN single point with band energies, 7 runs (16 atoms, 75 k-points): from 15 s (bands at 20 k-points) to 2.5 min (bands at 320 k-points) on 16 vCPUs (Intel Xeon), summing to 8.7 min.", "BoltzTraP2, band interpolation and Boltzmann transport, 4 runs (16 atoms): from 3 s (10 bands, 20 irreducible k-points) to 4 s (12 bands, 288 irreducible k-points) on 4 vCPUs (AMD EPYC), summing to 13 s.", "Together these used 2.3 vCPU-hours."]}}